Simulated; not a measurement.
{"material": "P4/nmm PrOI(001) on Pa-3 RuTe₂(100)", "family": "junctions of semiconductors and insulators", "design": {"substrate": "RuTe2", "film": "PrOI", "fit": 1}, "method": "One abrupt interface between two stoichiometric slabs in vacuum, at 0 K, with the film strained to the substrate. Indices are on the axes of each space group's standard setting. Each crystal was relaxed beforehand in r²SCAN+rVV10 in VASP. The learned potential PET-MAD ranked its faces and endings, and with D3 chose the arrangement, and but for magnetic metals and some other magnets set the film's thinning and inner displacements and each slab's far face, which DFT holds as they are. r²SCAN+rVV10 in our DFT code (PAW, 480 eV, dipole correction) relaxed up to 6 Å on each side of the interface, and the same atoms of each slab alone, for up to three pairs of endings. The values are those of the pair with the highest work of separation less the cost of its two cuts, which is the potential's less what the bare slabs gain in DFT. Band edges are those of the unstrained bulk crystals in HSE06, plus any spin–orbit shift from r²SCAN in VASP, lined up by the atoms' potentials in each slab's middle, and followed to the interface along any field there.", "check_against_measurements": {"summary": "The valence offsets were compared with published measurements on 103 pairs, whatever face was measured, and the conduction offsets on 40, many of them derived from measured gaps. They were 0.91 and 0.93 eV off (root mean square). Half of the valence offsets were within 0.38 eV, but 19 missed by over 1 eV, and the worst by 3.9 eV. Sorted afterwards, those with a face that is said to be made neutral by a partly filled plane, or with a warning of a field, did no better than predicting no change, and those with a gap of over 6 eV were about 1.2 eV off. The work and the dipole are unchecked. About a fifth of the library was added after this comparison: most of its magnets, ordered alloys and semimetals, every crystal of over 24 atoms, and those with Pr, Nd or a noble gas.", "properties": {"valence offset": {"bar": "missed, with a mean error in a change of 0.92 eV, against a bar of 0.35 and 1.76 for predicting no change", "least_change_taken_as_resolved": "0.95 eV"}, "conduction offset": {"bar": "missed, with a mean error in a change of 0.70 eV, against a bar of 0.35 and 1.42 for predicting no change", "least_change_taken_as_resolved": "0.95 eV"}}}, "warnings": ["The 4f electrons of Pr are held in the core, as for a trivalent atom, by pslibrary's PAW files with an added f projector that was set by agreement with VASP.", "In real PrOI, 4f levels can lie inside this gap, which may then be narrower by over 1 eV, with a higher valence edge, and neither code has them.", "Nothing tests how far the two crystals would react in time, or whether this interface could be grown. Other faces, endings or oxygen contents can give very different values."], "substrate": {"formula": "RuTe2", "space_group": "Pa-3", "lattice_lengths_A": [6.417, 6.417, 6.417], "face": "(100)", "cells_in_the_ending": 1, "outer_planes_before_relaxing": "Te₂, Ru₂ at 0.8 Å, Te₂ at 1.6 Å", "on_the_relaxed_bare_face": "each element's outermost atom lies at a depth of 0.0 Å for Te and 0.9 Å for Ru", "hse06_gap_eV": 0.7, "r2scan_rvv10_gap_without_spin_orbit_coupling_eV": 0.26, "spin_orbit_coupling_included": true, "bare_ionisation_energy_eV": 5.64, "bare_electron_affinity_eV": 4.94}, "film": {"formula": "PrOI", "space_group": "P4/nmm", "lattice_lengths_A": [4.105, 4.105, 9.232], "face": "(001)", "cells_in_the_ending": 1, "outer_planes_before_relaxing": "I, Pr at 1.9 Å", "on_the_relaxed_bare_face": "each element's outermost atom lies at a depth of 0.0 Å for I, 1.9 Å for Pr and 3.1 Å for O", "note": "The lattice lengths are the unstrained crystal's, and the bare levels the strained film's.", "hse06_gap_eV": 4.32, "r2scan_rvv10_gap_without_spin_orbit_coupling_eV": 4.03, "spin_orbit_coupling_included": true, "bare_ionisation_energy_eV": 6.71, "bare_electron_affinity_eV": 2.39}, "fit": "5 cells of PrOI(001) on 2 of RuTe₂(100), with [2-10] along [011], in 82.4 Å² and 144 atoms; the film is strained by −1.1% and −1.1% in the plane and +2.8% along its normal", "values": {"valence_offset_eV": -1.21, "conduction_offset_eV": 2.41, "work_of_separation_J_per_m2": 0.22, "shortest_distance_across_A": 3.89, "interface_dipole_eV": -0.14, "alignment": "straddling (type I), with the lower conduction edge in RuTe₂ and the higher valence edge in RuTe₂"}, "standard_errors": {}, "definitions": {"valence_offset_eV": "The film's valence edge less the substrate's.", "conduction_offset_eV": "The film's conduction edge less the substrate's.", "work_of_separation_J_per_m2": "The energy to part the interface into two relaxed slabs, with the film still strained.", "shortest_distance_across_A": "The shortest distance between an atom of the substrate and one of the film.", "interface_dipole_eV": "How far joining raises the film's levels against the substrate's, from where a common vacuum level puts them."}, "search": ["the learned potential PET-MAD, with D3's dispersion, relaxed 32 placings, and has a work of separation of 0.23 J/m² for this one", "RuTe₂ ends, before relaxing and in one cell of its face, in Te₂, Ru₂ at 0.8 Å, Te₂ at 1.6 Å", "PrOI ends, before relaxing and in one cell of its face, in I, Pr at 1.9 Å", "the potential has no spin, and was given La in place of Pr"], "other_endings": [], "bonding": "shortest distance across 3.89 Å (I–Te, the film's atom first); contacts within 1.17 times their covalent radii and 0.7 Å of both atoms' shortest: none", "structure": {"cell_A": [[6.417, 6.417, 0.0], [-6.417, 6.417, 0.0], [0.0, 0.0, 53.76]], "symbols": "Te Te Ru Ru Te Te Te Te Ru Ru Te Te Te Te Ru Ru Te Te Te Te Ru Ru Te Te Te Te Ru Ru Te Te Te Te Ru Ru Te Te Te Te Ru Ru Te Te Te Te Ru Ru Te Te Te Te Ru Ru Te Te Te Te Ru Ru Te Te Te Te Ru Ru Te Te Te Te Ru Ru Te Te Te Te Ru Ru Te Te Te Te Ru Ru Te Te I Pr O O Pr I I Pr O O Pr I I Pr O O Pr I I Pr O O Pr I I Pr O O Pr I I Pr O O Pr I I Pr O O Pr I I Pr O O Pr I I Pr O O Pr I I Pr O O Pr I", "substrate_atoms": 84, "positions_from_the_learned_potential_A": [[4.05, 5.57, 6.8], [-0.86, 8.78, 6.8], [6.34, 6.48, 7.77], [-3.14, 9.69, 7.77], [-4.03, 7.26, 8.35], [0.81, 4.05, 8.34], [4.04, 4.05, 10.03], [-0.83, 7.26, 10.04], [-0.01, 3.21, 10.82], [-3.2, 6.41, 10.82], [2.39, 2.39, 11.64], [0.81, 5.6, 11.64], [4.02, 5.6, 13.22], [-0.81, 8.81, 13.22], [0.0, 0.0, 14.03], [3.21, 3.21, 14.03], [-4.02, 7.23, 14.85], [0.81, 4.02, 14.85], [4.02, 4.02, 16.43], [-0.81, 7.23, 16.43], [0.0, 3.21, 17.24], [-3.21, 6.42, 17.24], [2.39, 2.39, 18.05], [0.81, 5.6, 18.05], [4.02, 5.6, 19.63], [-0.81, 8.81, 19.63], [0.0, 0.0, 20.45], [3.21, 3.21, 20.45], [-4.02, 7.23, 21.26], [0.81, 4.02, 21.26], [4.03, 4.04, 22.85], [-0.83, 7.25, 22.84], [0.01, 3.22, 23.66], [-3.22, 6.43, 23.66], [2.38, 2.39, 24.44], [0.83, 5.6, 24.44], [4.02, 5.6, 26.14], [-0.81, 8.8, 26.13], [-6.35, 6.37, 26.73], [3.14, 3.16, 26.72], [-4.07, 7.28, 27.66], [0.86, 4.08, 27.65], [-2.36, 5.57, 6.8], [-0.86, 2.36, 6.8], [-0.08, 6.48, 7.77], [-3.14, 3.27, 7.77], [2.39, 7.26, 8.35], [0.81, 10.47, 8.34], [-2.38, 4.05, 10.03], [-0.83, 0.84, 10.04], [-0.01, 9.62, 10.82], [3.21, 6.41, 10.82], [2.39, 8.81, 11.64], [-5.6, 5.6, 11.64], [-2.39, 5.6, 13.22], [-0.81, 2.39, 13.22], [0.0, 6.42, 14.03], [3.21, 9.63, 14.03], [2.39, 7.23, 14.85], [0.81, 10.44, 14.85], [-2.39, 4.02, 16.43], [5.6, 7.23, 16.43], [0.0, 9.63, 17.24], [3.21, 6.42, 17.24], [2.39, 8.81, 18.05], [-5.6, 5.6, 18.05], [-2.39, 5.6, 19.63], [-0.81, 2.39, 19.63], [0.0, 6.42, 20.45], [3.21, 9.63, 20.45], [2.39, 7.23, 21.26], [0.81, 10.44, 21.26], [-2.39, 4.04, 22.84], [-0.82, 0.83, 22.84], [0.01, 9.64, 23.66], [3.2, 6.44, 23.65], [2.38, 8.81, 24.44], [-5.59, 5.6, 24.45], [-2.4, 5.59, 26.13], [-0.82, 2.38, 26.13], [0.06, 6.37, 26.72], [3.13, 9.58, 26.72], [2.34, 7.29, 27.66], [0.84, 10.5, 27.67], [2.91, 9.37, 46.96], [-0.94, 4.23, 45.01], [-2.86, 4.87, 43.78], [-1.58, 2.31, 43.79], [2.91, 9.36, 42.55], [-0.94, 4.23, 40.65], [2.91, 9.36, 37.35], [-0.94, 4.23, 35.45], [-2.86, 4.87, 34.22], [-1.58, 2.3, 34.22], [2.91, 9.36, 32.99], [-0.98, 4.23, 31.04], [0.34, 1.67, 46.96], [2.91, 2.95, 45.01], [0.99, 3.59, 43.78], [-4.15, 7.44, 43.79], [0.34, 1.66, 42.55], [2.91, 2.94, 40.65], [0.35, 1.66, 37.35], [2.91, 2.95, 35.45], [0.99, 3.59, 34.21], [-4.15, 7.44, 34.22], [0.34, 1.66, 32.99], [2.92, 2.96, 31.03], [1.63, 5.52, 46.96], [4.19, 6.8, 45.01], [2.27, 7.44, 43.78], [3.55, 4.87, 43.79], [1.63, 5.51, 42.55], [4.2, 6.79, 40.65], [1.63, 5.51, 37.35], [4.19, 6.8, 35.45], [2.27, 7.43, 34.21], [3.55, 4.87, 34.21], [1.63, 5.51, 32.99], [4.24, 6.78, 31.04], [-0.94, 10.65, 46.96], [-4.79, 5.51, 45.01], [6.12, 6.16, 43.78], [0.99, 10.01, 43.79], [-0.94, 10.65, 42.55], [-4.79, 5.51, 40.65], [-0.94, 10.65, 37.35], [-4.79, 5.51, 35.45], [6.12, 6.15, 34.22], [0.99, 10.0, 34.22], [-0.94, 10.64, 32.99], [-4.78, 5.52, 31.11], [-2.22, 6.8, 46.96], [0.34, 8.08, 45.01], [-1.58, 8.72, 43.78], [-0.3, 6.16, 43.79], [-2.22, 6.8, 42.55], [0.35, 8.08, 40.65], [-2.22, 6.8, 37.35], [0.34, 8.08, 35.45], [-1.58, 8.72, 34.21], [-0.3, 6.15, 34.21], [-2.22, 6.8, 32.99], [0.34, 8.07, 31.02]], "relaxed_positions_A": [[4.05, 5.57, 6.8], [-0.86, 8.78, 6.8], [6.34, 6.48, 7.77], [-3.14, 9.69, 7.77], [-4.03, 7.26, 8.35], [0.81, 4.05, 8.34], [4.04, 4.05, 10.03], [-0.83, 7.26, 10.04], [-0.01, 3.21, 10.82], [-3.2, 6.41, 10.82], [2.39, 2.39, 11.64], [0.81, 5.6, 11.64], [4.02, 5.6, 13.22], [-0.81, 8.81, 13.22], [0.0, 0.0, 14.03], [3.21, 3.21, 14.03], [-4.02, 7.23, 14.85], [0.81, 4.02, 14.85], [4.02, 4.02, 16.43], [-0.81, 7.23, 16.43], [0.0, 3.21, 17.24], [-3.21, 6.42, 17.24], [2.39, 2.39, 18.05], [0.81, 5.6, 18.05], [4.02, 5.6, 19.63], [-0.81, 8.81, 19.63], [0.0, 0.0, 20.45], [3.21, 3.21, 20.45], [-4.02, 7.23, 21.26], [0.81, 4.02, 21.26], [4.03, 4.03, 22.84], [-0.82, 7.24, 22.84], [0.0, 3.21, 23.66], [-3.21, 6.42, 23.66], [2.39, 2.39, 24.45], [0.82, 5.59, 24.45], [4.02, 5.6, 26.1], [-0.82, 8.8, 26.1], [-6.37, 6.38, 26.72], [3.16, 3.17, 26.71], [-4.07, 7.31, 27.64], [0.88, 4.1, 27.63], [-2.36, 5.57, 6.8], [-0.86, 2.36, 6.8], [-0.08, 6.48, 7.77], [-3.14, 3.27, 7.77], [2.39, 7.26, 8.35], [0.81, 10.47, 8.34], [-2.38, 4.05, 10.03], [-0.83, 0.84, 10.04], [-0.01, 9.62, 10.82], [3.21, 6.41, 10.82], [2.39, 8.81, 11.64], [-5.6, 5.6, 11.64], [-2.39, 5.6, 13.22], [-0.81, 2.39, 13.22], [0.0, 6.42, 14.03], [3.21, 9.63, 14.03], [2.39, 7.23, 14.85], [0.81, 10.44, 14.85], [-2.39, 4.02, 16.43], [5.6, 7.23, 16.43], [0.0, 9.63, 17.24], [3.21, 6.42, 17.24], [2.39, 8.81, 18.05], [-5.6, 5.6, 18.05], [-2.39, 5.6, 19.63], [-0.81, 2.39, 19.63], [0.0, 6.42, 20.45], [3.21, 9.63, 20.45], [2.39, 7.23, 21.26], [0.81, 10.44, 21.26], [-2.39, 4.03, 22.84], [-0.82, 0.82, 22.84], [0.0, 9.63, 23.66], [3.21, 6.42, 23.66], [2.39, 8.8, 24.46], [-5.6, 5.59, 24.46], [-2.4, 5.59, 26.1], [-0.82, 2.39, 26.11], [0.04, 6.38, 26.71], [3.16, 9.59, 26.72], [2.34, 7.31, 27.64], [0.85, 10.51, 27.64], [2.91, 9.37, 46.94], [-0.94, 4.23, 44.99], [-2.86, 4.87, 43.76], [-1.58, 2.31, 43.77], [2.92, 9.36, 42.53], [-0.93, 4.23, 40.63], [2.92, 9.36, 37.33], [-0.93, 4.23, 35.43], [-2.86, 4.87, 34.24], [-1.58, 2.3, 34.23], [2.92, 9.36, 33.03], [-0.98, 4.22, 31.13], [0.35, 1.67, 46.94], [2.91, 2.95, 44.99], [0.99, 3.59, 43.76], [-4.14, 7.44, 43.77], [0.35, 1.66, 42.53], [2.92, 2.94, 40.63], [0.35, 1.66, 37.33], [2.92, 2.95, 35.43], [0.99, 3.59, 34.22], [-4.14, 7.44, 34.23], [0.35, 1.66, 33.03], [2.92, 2.97, 31.11], [1.63, 5.52, 46.94], [4.2, 6.8, 44.99], [2.27, 7.44, 43.76], [3.56, 4.87, 43.77], [1.63, 5.51, 42.53], [4.2, 6.79, 40.63], [1.63, 5.51, 37.33], [4.2, 6.8, 35.43], [2.27, 7.43, 34.22], [3.56, 4.87, 34.23], [1.63, 5.51, 33.02], [4.24, 6.79, 31.11], [-0.94, 10.65, 46.94], [-4.79, 5.51, 44.99], [6.12, 6.16, 43.76], [0.99, 10.01, 43.77], [-0.93, 10.64, 42.53], [-4.78, 5.51, 40.63], [-0.93, 10.65, 37.33], [-4.79, 5.51, 35.43], [6.12, 6.15, 34.23], [0.99, 10.0, 34.23], [-0.93, 10.65, 33.03], [-4.77, 5.52, 31.18], [-2.22, 6.8, 46.94], [0.35, 8.08, 44.99], [-1.58, 8.72, 43.76], [-0.29, 6.16, 43.77], [-2.22, 6.79, 42.53], [0.35, 8.08, 40.63], [-2.22, 6.8, 37.33], [0.35, 8.08, 35.43], [-1.58, 8.72, 34.23], [-0.29, 6.15, 34.23], [-2.22, 6.8, 33.03], [0.34, 8.07, 31.1]], "largest_force_eV_per_A": 0.066}, "run_times": ["structure search with the learned potential PET-MAD and D3 (144 atoms): 162 s on 16 vCPUs (AMD EPYC).", "r²SCAN+rVV10 potentials and edges of a bulk crystal in our DFT code, 2 runs (6 to 12 atoms): 8 to 9 s each on 16 vCPUs (AMD EPYC, Intel Xeon).", "HSE06 band edges of a bulk crystal in our DFT code (12 atoms): 16 s on 16 vCPUs (Intel Xeon).", "HSE06 band edges of a bulk crystal in our DFT code (6 atoms): 26 s on 16 vCPUs (AMD EPYC).", "r²SCAN+rVV10 relaxation of a slab in our DFT code, 3 runs (60 to 144 atoms): 61 to 820 s each on 16 vCPUs (AMD EPYC, Intel Xeon).", "r²SCAN+rVV10 single point of a slab in our DFT code, 3 runs (60 to 144 atoms): 62 to 1,019 s each on 16 vCPUs (AMD EPYC, Intel Xeon)."]}